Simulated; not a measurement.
{"material": "amorphous As₅₀Ga₇S₄₃", "family": "chalcogenide glasses", "design": {"Ge": 0, "As": 50, "Sb": 0, "Si": 0, "Ga": 7, "chalcogens": {"S": 100}}, "nominal_atomic_percent": {"As": 50, "Ga": 7, "S": 43.0}, "method": "One small cell of this glass, which a learned potential quenched from the melt. r²SCAN-D3 in the DFT code relaxed the atoms without spin, in a cell whose volume the potential had set, and HSE06 was run on the result. A gap lies between a cell's highest filled and lowest empty levels at Γ. The gap without tail states leaves about four orbitals per hundred atoms out of each band. The formation energy is from the elements' crystals, with no correction. The quench is many orders of magnitude faster than any real melt's, and the glass has no hydrogen or pores, so a deposited film may be denser or lighter. This composition may crystallise or unmix when it is really melted. In tests r²SCAN-D3 lowered the potential's resting cells by 20 to 75 meV/atom, so the potential's structures are approximate.", "check_against_measurements": "None of these values has been checked against measurements.", "atoms_in_the_cell": {"As": 40, "Ga": 6, "S": 34}, "shows_crystalline_order": false, "formation_energy_ev_per_atom": -0.116, "r2scan_gap_ev": 0.791, "r2scan_gap_without_tail_states_ev": 1.365, "hse06_gap_ev": 1.182, "hse06_gap_without_tail_states_ev": 1.828, "relaxation": {"converged": true, "steps": 12, "energy_change_ev": -2.683, "largest_force_left_ev_per_angstrom": 0.041}, "structure_from_the_learned_potential": {"cubic_cell_side_angstrom": 12.791, "positions_angstrom": {"As": [[11.951, 7.127, 8.658], [4.122, 3.067, 1.809], [10.635, 11.502, 11.901], [2.539, 10.186, 1.998], [3.632, 9.213, 5.709], [10.632, 3.58, 1.989], [4.397, 12.228, 4.102], [8.683, 10.514, 10.664], [1.011, 1.056, 5.858], [1.628, 8.626, 11.271], [9.904, 1.103, 12.025], [3.894, 7.184, 4.244], [8.061, 0.059, 0.581], [6.755, 2.177, 10.55], [3.726, 0.086, 0.239], [5.89, 8.535, 6.741], [0.839, 5.499, 9.569], [2.517, 12.641, 2.419], [1.773, 7.171, 2.898], [6.001, 11.371, 2.409], [12.387, 9.247, 9.86], [11.245, 5.978, 2.77], [4.517, 10.573, 0.57], [0.828, 10.296, 0.202], [7.457, 9.994, 5.311], [9.658, 11.067, 1.401], [2.684, 2.41, 8.551], [1.108, 0.392, 8.287], [8.461, 8.478, 12.21], [11.093, 3.624, 5.512], [10.041, 8.162, 3.745], [9.118, 3.154, 3.997], [1.629, 12.325, 11.74], [5.343, 1.781, 4.42], [2.588, 5.938, 0.775], [10.382, 0.274, 7.474], [0.32, 7.928, 6.616], [2.674, 7.602, 7.351], [6.251, 1.766, 8.051], [0.384, 10.186, 7.69]], "Ga": [[0.964, 2.991, 11.955], [5.092, 8.404, 10.157], [11.759, 11.129, 4.496], [6.028, 5.257, 8.853], [8.795, 5.714, 6.276], [10.672, 5.691, 12.186]], "S": [[9.171, 4.333, 0.517], [6.184, 2.187, 2.358], [0.847, 4.237, 7.801], [9.85, 3.94, 7.298], [4.342, 0.661, 8.438], [6.485, 9.369, 3.31], [8.908, 1.556, 10.066], [5.412, 3.698, 7.294], [6.574, 11.918, 5.752], [7.938, 5.022, 4.262], [6.064, 9.769, 8.575], [11.879, 0.954, 9.046], [7.572, 6.694, 7.946], [11.043, 10.854, 6.807], [6.269, 7.991, 12.141], [12.048, 9.096, 3.536], [9.417, 7.03, 10.79], [1.156, 11.776, 4.989], [7.079, 4.352, 10.684], [2.912, 2.724, 10.75], [3.248, 9.853, 10.383], [4.22, 6.369, 9.656], [3.253, 5.89, 5.984], [10.738, 12.408, 2.827], [0.316, 0.977, 0.056], [11.859, 6.968, 0.868], [0.407, 5.676, 3.91], [4.626, 5.262, 1.528], [7.039, 11.676, 11.689], [1.461, 4.029, 1.156], [12.078, 4.237, 10.825], [10.084, 7.608, 5.892], [3.516, 3.066, 3.982], [11.454, 1.231, 5.614]]}}, "structure_relaxed_by_dft": {"cubic_cell_side_angstrom": 12.791, "positions_angstrom": {"As": [[11.713, 7.167, 8.93], [4.318, 3.143, 1.573], [10.555, 11.602, 12.022], [2.38, 10.412, 2.044], [4.146, 8.5, 5.587], [10.658, 3.687, 2.214], [4.284, 12.45, 3.967], [8.783, 10.49, 10.684], [0.787, 1.075, 5.842], [1.539, 8.877, 11.202], [9.672, 1.129, 12.308], [4.176, 6.31, 4.336], [7.629, 0.04, 0.476], [6.739, 2.208, 10.669], [3.862, 0.12, 0.199], [6.407, 8.538, 6.715], [0.603, 5.545, 9.803], [2.509, 0.093, 2.306], [2.134, 7.09, 3.007], [5.886, 11.296, 2.496], [12.211, 9.374, 9.894], [11.604, 5.971, 2.774], [4.412, 10.54, 0.667], [0.805, 10.553, 0.124], [7.927, 9.819, 4.855], [9.358, 11.212, 1.418], [2.668, 2.383, 8.566], [1.176, 0.271, 8.254], [8.33, 8.442, 12.126], [11.077, 3.66, 5.822], [10.161, 7.846, 3.768], [9.138, 3.32, 4.167], [1.749, 12.491, 11.681], [5.475, 1.883, 4.231], [2.635, 5.943, 0.73], [10.357, 0.095, 7.718], [0.266, 7.551, 6.905], [2.871, 7.162, 7.294], [6.212, 1.531, 8.278], [0.296, 10.074, 7.649]], "Ga": [[0.904, 3.062, 12.007], [4.986, 8.673, 9.942], [11.531, 11.254, 4.327], [5.839, 5.086, 8.785], [8.851, 5.786, 6.417], [10.615, 5.636, 12.3]], "S": [[9.148, 4.545, 0.841], [6.458, 2.596, 2.318], [0.641, 4.492, 7.904], [9.759, 4.056, 7.556], [4.177, 0.607, 8.662], [6.183, 9.232, 3.441], [8.978, 1.924, 10.308], [5.754, 3.463, 7.254], [7.685, 11.816, 5.401], [8.063, 5.285, 4.371], [6.088, 9.934, 8.358], [11.915, 0.735, 9.118], [7.341, 6.76, 7.865], [10.971, 10.787, 6.814], [6.178, 7.878, 11.685], [11.938, 9.182, 3.527], [9.521, 6.973, 10.848], [0.886, 11.865, 4.818], [6.615, 4.438, 10.765], [2.761, 3.043, 10.716], [3.099, 9.96, 9.967], [4.051, 6.563, 9.231], [3.098, 5.301, 6.087], [10.414, 12.609, 2.875], [0.243, 1.038, 12.721], [12.057, 6.883, 0.82], [0.68, 5.633, 3.955], [4.785, 5.292, 1.133], [6.973, 11.606, 11.472], [1.573, 4.024, 1.18], [11.873, 4.164, 10.973], [10.478, 7.417, 5.967], [3.604, 3.119, 3.787], [11.302, 1.3, 5.797]]}}, "run_times": ["a learned potential's quench at 0.5 K/ps in LAMMPS, 4 melts to a run, 4 runs (400 atoms): 8,816 to 9,483 s each on 4 vCPUs (AMD EPYC).", "a learned potential's quench of 6 small cells in LAMMPS (80 atoms): 306 s on 4 vCPUs (AMD EPYC).", "r²SCAN-D3 relaxation, 6 runs (78 to 80 atoms): 108 to 308 s each on 16 vCPUs (AMD EPYC, Intel Xeon).", "r²SCAN-D3 single point, 6 runs (78 to 80 atoms): 7 to 16 s each on 16 vCPUs (AMD EPYC, Intel Xeon).", "HSE06 single point, 6 runs (78 to 80 atoms): 20 to 50 s each on 16 vCPUs (AMD EPYC, Intel Xeon)."]}